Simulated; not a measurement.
{"material": "P6₃/mcm Y₅Ge₃(10-10) on P6₃/mmc MoTe₂(0001)", "family": "metals on semiconductors and insulators", "design": {"substrate": "MoTe2", "film": "Y5Ge3", "fit": 1}, "method": "One abrupt interface between two stoichiometric slabs in vacuum, at 0 K, with the film strained to the substrate. Indices are on the axes of each space group's standard setting. Each crystal was relaxed beforehand in r²SCAN+rVV10 in VASP. The learned potential PET-MAD ranked its faces and endings, and with D3 chose the arrangement, and but for magnetic metals and some other magnets set the film's thinning and inner displacements and each slab's far face, which DFT holds as they are. r²SCAN+rVV10 in our DFT code (PAW, 480 eV, dipole correction) relaxed up to 6 Å on each side of the interface, and the same atoms of each slab alone, for up to three pairs of endings. The values are those of the pair with the highest work of separation less the cost of its two cuts, which is the potential's less what the bare slabs gain in DFT. Band edges are those of the unstrained bulk crystals in HSE06, plus any spin–orbit shift from r²SCAN in VASP, lined up by the atoms' potentials in each slab's middle, and followed to the interface along any field there.", "check_against_measurements": {"summary": "The barriers were compared with published measurements on 249 pairs, whatever face was measured and with a pair's two barriers related by its measured gap, and were 0.45 eV off for electrons and 0.53 for holes (root mean square), with the largest misses on wide gaps. Their differences between two substrates under one metal beat predicting none, though for electrons only narrowly without the gaps of over 5 eV, but those between two metals on one substrate didn't: they were 0.44 eV off against 0.38, though 70% of those measured at 0.2 eV or more had the right sign. The works were compared with those of 62 pairs, mostly from liquid drops on ceramics or glass and then raised by 28% (the median by which the solid metals' calculated surface energies exceed their liquids' measured surface tensions), and were 0.76 J/m² too high on average, most of all on nitrides, SiC and diamond, and their differences were worse than predicting none (1.04 against 0.54 J/m²). The dipole is unchecked. Where two metals' barriers were calculated to differ by 0.65 eV or more, the measured difference was typically a third of that, so a ranking of metals is the calculation's, and may not hold in real contacts. The 25 electron barriers that were calculated at 0.6 eV or less, with 1.5 eV or more for holes, were 0.5 eV too low on average. About a fifth of the library was added after this comparison: most of its magnets, ordered alloys and semimetals, every crystal of over 24 atoms, and those with Pr, Nd or a noble gas. Eleven electron barriers with those metals, seven of them Cr's, were then 0.77 eV off, or 0.43 without Cr on BN, which was 2.2 eV too low. Three more were stopped unfinished.", "properties": {"electron barrier": {"bar": "missed, with an error in a change of substrate of 0.63 eV, against a bar of 0.40 and 1.31 for predicting no change", "least_change_taken_as_resolved": "0.65 eV"}, "hole barrier": {"bar": "missed, with an error in a change of substrate of 0.80 eV, against a bar of 0.40 and 1.71 for predicting no change", "least_change_taken_as_resolved": "0.8 eV"}}, "failed": {"a barrier's change between two metals on one substrate": "an error of 0.44 eV, against a bar of 0.40 and 0.38 for predicting no change", "work of separation": "an error in a change of 1.04 J/m², against a bar of 0.45 and 0.54 for predicting no change"}}, "known_limit": "Against measurements of liquid metals on crystals with a gap, this method's works of separation did worse than predicting no change. They are those of ideal, clean faces, and can be many times the measured ones, above all on diamond, SiC and nitrides.", "warnings": ["Nothing tests how far the two crystals would react in time, or whether this interface could be grown. Other faces, endings or oxygen contents can give very different values."], "substrate": {"formula": "MoTe2", "space_group": "P6_3/mmc", "lattice_lengths_A": [3.546, 3.546, 14.239], "face": "(0001)", "cells_in_the_ending": 1, "outer_planes_before_relaxing": "Te, Mo at 1.8 Å", "on_the_relaxed_bare_face": "each element's outermost atom lies at a depth of 0.0 Å for Te and 1.8 Å for Mo", "hse06_gap_eV": 1.21, "r2scan_rvv10_gap_without_spin_orbit_coupling_eV": 0.9, "spin_orbit_coupling_included": true, "bare_ionisation_energy_eV": 5.14, "bare_electron_affinity_eV": 3.93}, "film": {"formula": "Y5Ge3", "space_group": "P6_3/mcm", "lattice_lengths_A": [8.473, 8.473, 6.415], "face": "(10-10)", "cells_in_the_ending": 1, "outer_planes_before_relaxing": "Y₂, Y₂ at 0.7 Å, Ge₂ at 1.1 Å, Ge₂ at 2.7 Å", "on_the_relaxed_bare_face": "each element's outermost atom lies at a depth of 0.0 Å for Y and 0.7 Å for Ge", "note": "The lattice lengths are the unstrained crystal's, and the bare levels the strained film's.", "bare_work_function_eV": 3.06}, "fit": "2 cells of Y₅Ge₃(10-10) on 10 of MoTe₂(0001), with [0001] along [1-100], in 108.9 Å² and 184 atoms; the film is strained by +4.6% and −4.3% in the plane and −0.1% along its normal", "values": {"electron_barrier_eV": 0.39, "hole_barrier_eV": 0.81, "work_of_separation_J_per_m2": 1.23, "shortest_distance_across_A": 3.03, "interface_dipole_eV": -1.26}, "standard_errors": {}, "definitions": {"electron_barrier_eV": "The substrate's conduction edge less the Fermi level.", "hole_barrier_eV": "The Fermi level less the substrate's valence edge.", "work_of_separation_J_per_m2": "The energy to part the interface into two relaxed slabs, with the film still strained.", "shortest_distance_across_A": "The shortest distance between an atom of the substrate and one of the film.", "interface_dipole_eV": "How far joining raises the film's levels against the substrate's, from where a common vacuum level puts them."}, "search": ["the learned potential PET-MAD, with D3's dispersion, relaxed 30 placings of 3 pairs of endings, and has a work of separation of 1.40 J/m² for this one", "MoTe₂ ends, before relaxing and in one cell of its face, in Te, Mo at 1.8 Å", "Y₅Ge₃ ends, before relaxing and in one cell of its face, in Y₂, Y₂ at 0.7 Å, Ge₂ at 1.1 Å, Ge₂ at 2.7 Å"], "other_endings": ["in the same DFT with Y₅Ge₃ ending in Ge₂, Y₂ at 0.4 Å, Y₂ at 1.1 Å, Y₂Ge₂ at 2.9 Å, which ranks 0.48 J/m² behind: electron barrier 0.37 eV, hole barrier 0.84 eV, dipole +0.02 eV and work of separation 0.71 J/m², with a bare work function of 4.32 eV for Y₅Ge₃ and Ge–Te nearest across (its joined cell's furthest atom, of Te, moved 0.35 Å)", "in the same DFT with Y₅Ge₃ ending in Y₂Ge₂, Y₂ at 1.8 Å, Y₂ at 2.4 Å, Ge₂ at 2.9 Å, which ranks 0.48 J/m² behind: electron barrier 0.28 eV, hole barrier 0.92 eV, dipole −1.27 eV and work of separation 0.74 J/m², with a bare work function of 2.94 eV for Y₅Ge₃ and Y–Te nearest across (its joined cell's furthest atom, of Y, moved 0.59 Å)"], "bonding": "shortest distance across 3.03 Å (Y–Te, the film's atom first); contacts within 1.17 times their covalent radii and 0.7 Å of both atoms' shortest: Y–Te 16.5 per nm² at 3.03–3.54 Å", "structure": {"cell_A": [[0.0, 6.142, 0.0], [-17.729, 0.0, 0.0], [0.0, 0.0, 53.76]], "symbols": "Te Mo Te Te Mo Te Te Mo Te Te Mo Te Te Mo Te Te Mo Te Te Mo Te Te Mo Te Te Mo Te Te Mo Te Te Mo Te Te Mo Te Te Mo Te Te Mo Te Te Mo Te Te Mo Te Te Mo Te Te Mo Te Te Mo Te Te Mo Te Te Mo Te Te Mo Te Te Mo Te Te Mo Te Te Mo Te Te Mo Te Te Mo Te Te Mo Te Te Mo Te Te Mo Te Te Mo Te Te Mo Te Te Mo Te Te Mo Te Te Mo Te Te Mo Te Te Mo Te Te Mo Te Te Mo Te Te Mo Te Y Y Ge Ge Y Y Y Y Ge Ge Ge Ge Y Y Y Y Y Y Ge Ge Y Y Y Y Ge Ge Ge Ge Y Y Y Y Y Y Ge Ge Y Y Y Y Ge Ge Ge Ge Y Y Y Y Y Y Ge Ge Y Y Y Y Ge Ge Ge Ge Y Y Y Y", "substrate_atoms": 120, "positions_from_the_learned_potential_A": [[-12.42, 1.02, 6.83], [-14.19, 2.05, 8.62], [-12.42, 1.02, 10.41], [-14.18, 2.05, 13.89], [-12.41, 1.02, 15.69], [-14.18, 2.05, 17.48], [-12.41, 1.02, 21.01], [-14.18, 2.05, 22.8], [-12.41, 1.02, 24.6], [-14.22, 2.05, 27.97], [-12.6, 0.95, 29.8], [-14.16, 2.07, 31.74], [-14.19, 4.09, 6.83], [-15.96, 5.12, 8.62], [-14.19, 4.09, 10.41], [-15.96, 5.12, 13.89], [-14.18, 4.09, 15.69], [-15.96, 5.12, 17.48], [-14.18, 4.09, 21.01], [-15.96, 5.12, 22.8], [-14.18, 4.09, 24.6], [-15.99, 5.09, 28.25], [-14.01, 3.99, 29.83], [-15.92, 5.09, 31.5], [-8.87, 1.02, 6.83], [-10.64, 2.05, 8.62], [-8.87, 1.02, 10.41], [-10.64, 2.05, 13.89], [-8.86, 1.02, 15.69], [-10.64, 2.05, 17.48], [-8.86, 1.02, 21.01], [-10.64, 2.05, 22.8], [-8.86, 1.02, 24.6], [-10.68, 2.04, 28.12], [-8.77, 1.02, 29.83], [-10.72, 2.07, 31.45], [-10.64, 4.09, 6.83], [-12.42, 5.12, 8.62], [-10.64, 4.09, 10.41], [-12.41, 5.12, 13.89], [-10.64, 4.09, 15.69], [-12.41, 5.12, 17.48], [-10.64, 4.09, 21.01], [-12.41, 5.12, 22.8], [-10.64, 4.09, 24.6], [-12.4, 5.11, 27.96], [-10.61, 4.23, 29.8], [-12.34, 5.17, 31.66], [-5.32, 1.02, 6.83], [-7.1, 2.05, 8.62], [-5.32, 1.02, 10.41], [-7.09, 2.05, 13.89], [-5.32, 1.02, 15.69], [-7.09, 2.05, 17.48], [-5.32, 1.02, 21.01], [-7.09, 2.05, 22.8], [-5.32, 1.02, 24.6], [-7.06, 2.06, 28.03], [-5.48, 0.93, 29.92], [-7.14, 2.07, 31.75], [-7.1, 4.09, 6.83], [-8.87, 5.12, 8.62], [-7.1, 4.09, 10.41], [-8.86, 5.12, 13.89], [-7.09, 4.09, 15.69], [-8.86, 5.12, 17.48], [-7.09, 4.09, 21.01], [-8.86, 5.12, 22.8], [-7.09, 4.09, 24.6], [-8.8, 5.14, 28.02], [-7.09, 4.08, 29.87], [-8.85, 5.16, 31.66], [-1.78, 1.02, 6.83], [-3.55, 2.05, 8.62], [-1.78, 1.02, 10.41], [-3.55, 2.05, 13.89], [-1.77, 1.02, 15.69], [-3.55, 2.05, 17.48], [-1.77, 1.02, 21.01], [-3.55, 2.05, 22.8], [-1.77, 1.02, 24.6], [-3.49, 2.0, 28.3], [-1.55, 0.86, 29.97], [-3.53, 1.95, 31.54], [-3.55, 4.09, 6.83], [-5.33, 5.12, 8.62], [-3.55, 4.09, 10.41], [-5.32, 5.12, 13.89], [-3.55, 4.09, 15.69], [-5.32, 5.12, 17.48], [-3.55, 4.09, 21.01], [-5.32, 5.12, 22.8], [-3.55, 4.09, 24.6], [-5.32, 5.09, 28.08], [-3.58, 4.22, 29.96], [-5.44, 5.11, 31.78], [-15.96, 1.02, 6.83], [-0.01, 2.05, 8.62], [-15.96, 1.02, 10.41], [0.0, 2.05, 13.89], [-15.96, 1.02, 15.69], [0.0, 2.05, 17.48], [-15.96, 1.02, 21.01], [0.0, 2.05, 22.8], [-15.96, 1.02, 24.6], [-0.02, 1.99, 28.05], [-15.94, 1.2, 29.88], [-17.62, 2.01, 31.84], [-0.0, 4.09, 6.83], [-1.78, 5.12, 8.62], [-0.01, 4.09, 10.41], [-1.77, 5.12, 13.89], [0.0, 4.09, 15.69], [-1.77, 5.12, 17.48], [0.0, 4.09, 21.01], [-1.77, 5.12, 22.8], [0.0, 4.09, 24.6], [-1.8, 5.07, 28.1], [-0.16, 3.92, 29.92], [-1.75, 4.98, 31.8], [-8.84, 3.57, 46.93], [-5.44, 0.5, 46.93], [-6.0, 3.57, 46.7], [-8.28, 0.5, 46.7], [-3.83, 3.57, 44.99], [-10.45, 0.5, 44.98], [-7.14, 5.11, 44.34], [-7.14, 2.04, 44.34], [-4.38, 0.5, 44.16], [-9.89, 3.57, 44.16], [-5.41, 3.57, 42.35], [-8.86, 0.51, 42.35], [-2.71, 5.11, 41.94], [-2.71, 2.04, 41.94], [-6.06, 0.5, 41.31], [-8.22, 3.57, 41.32], [-4.97, 3.58, 39.52], [-9.31, 0.5, 39.52], [-10.55, 3.58, 39.52], [-3.73, 0.5, 39.51], [-8.2, 3.6, 37.72], [-6.07, 0.46, 37.73], [-11.58, 5.08, 37.11], [-11.55, 2.01, 37.11], [-8.85, 0.44, 36.65], [-5.41, 3.68, 36.64], [-9.86, 3.54, 35.09], [-4.42, 0.52, 35.1], [-7.17, 5.09, 34.47], [-7.1, 2.03, 34.83], [-10.51, 0.42, 34.08], [-3.75, 3.74, 34.01], [-17.7, 3.57, 46.93], [-14.31, 0.5, 46.93], [-14.86, 3.57, 46.7], [-17.14, 0.5, 46.7], [-12.69, 3.57, 44.99], [-1.59, 0.5, 44.98], [-16.0, 5.11, 44.34], [-16.0, 2.04, 44.34], [-13.24, 0.5, 44.16], [-1.03, 3.57, 44.16], [-14.28, 3.57, 42.35], [-17.72, 0.51, 42.35], [-11.57, 5.11, 41.94], [-11.57, 2.04, 41.94], [-14.93, 0.5, 41.31], [-17.08, 3.57, 41.32], [-13.84, 3.58, 39.52], [-0.44, 0.5, 39.52], [-1.68, 3.58, 39.52], [-12.6, 0.5, 39.51], [-17.07, 3.54, 37.71], [-14.94, 0.51, 37.7], [-2.64, 5.15, 37.09], [-2.78, 2.08, 37.1], [-17.71, 0.58, 36.64], [-14.31, 3.54, 36.65], [-1.0, 3.59, 35.12], [-13.26, 0.44, 35.1], [-16.07, 5.09, 34.69], [-15.95, 2.0, 34.52], [-1.69, 0.73, 34.06], [-12.62, 3.47, 34.13]], "relaxed_positions_A": [[-12.42, 1.02, 6.83], [-14.19, 2.05, 8.62], [-12.42, 1.02, 10.41], [-14.18, 2.05, 13.89], [-12.41, 1.02, 15.69], [-14.18, 2.05, 17.48], [-12.41, 1.02, 21.01], [-14.18, 2.05, 22.8], [-12.41, 1.02, 24.6], [-14.23, 2.09, 28.09], [-12.44, 1.07, 29.85], [-14.18, 2.12, 31.67], [-14.19, 4.09, 6.83], [-15.96, 5.12, 8.62], [-14.19, 4.09, 10.41], [-15.96, 5.12, 13.89], [-14.18, 4.09, 15.69], [-15.96, 5.12, 17.48], [-14.18, 4.09, 21.01], [-15.96, 5.12, 22.8], [-14.18, 4.09, 24.6], [-15.99, 5.13, 28.05], [-14.27, 4.16, 29.88], [-15.93, 5.12, 31.85], [-8.87, 1.02, 6.83], [-10.64, 2.05, 8.62], [-8.87, 1.02, 10.41], [-10.64, 2.05, 13.89], [-8.86, 1.02, 15.69], [-10.64, 2.05, 17.48], [-8.86, 1.02, 21.01], [-10.64, 2.05, 22.8], [-8.86, 1.02, 24.6], [-10.62, 2.03, 28.05], [-8.73, 1.29, 29.9], [-10.71, 2.08, 31.7], [-10.64, 4.09, 6.83], [-12.42, 5.12, 8.62], [-10.64, 4.09, 10.41], [-12.41, 5.12, 13.89], [-10.64, 4.09, 15.69], [-12.41, 5.12, 17.48], [-10.64, 4.09, 21.01], [-12.41, 5.12, 22.8], [-10.64, 4.09, 24.6], [-12.39, 5.12, 28.1], [-10.61, 4.02, 29.85], [-12.36, 5.15, 31.59], [-5.32, 1.02, 6.83], [-7.1, 2.05, 8.62], [-5.32, 1.02, 10.41], [-7.09, 2.05, 13.89], [-5.32, 1.02, 15.69], [-7.09, 2.05, 17.48], [-5.32, 1.02, 21.01], [-7.09, 2.05, 22.8], [-5.32, 1.02, 24.6], [-7.08, 2.08, 27.94], [-5.52, 1.24, 29.98], [-7.14, 2.09, 32.03], [-7.1, 4.09, 6.83], [-8.87, 5.12, 8.62], [-7.1, 4.09, 10.41], [-8.86, 5.12, 13.89], [-7.09, 4.09, 15.69], [-8.86, 5.12, 17.48], [-7.09, 4.09, 21.01], [-8.86, 5.12, 22.8], [-7.09, 4.09, 24.6], [-8.81, 5.21, 28.19], [-7.16, 3.85, 29.94], [-8.89, 5.25, 31.62], [-1.78, 1.02, 6.83], [-3.55, 2.05, 8.62], [-1.78, 1.02, 10.41], [-3.55, 2.05, 13.89], [-1.77, 1.02, 15.69], [-3.55, 2.05, 17.48], [-1.77, 1.02, 21.01], [-3.55, 2.05, 22.8], [-1.77, 1.02, 24.6], [-3.58, 1.98, 28.17], [-1.75, 0.97, 29.96], [-3.56, 1.94, 31.74], [-3.55, 4.09, 6.83], [-5.33, 5.12, 8.62], [-3.55, 4.09, 10.41], [-5.32, 5.12, 13.89], [-3.55, 4.09, 15.69], [-5.32, 5.12, 17.48], [-3.55, 4.09, 21.01], [-5.32, 5.12, 22.8], [-3.55, 4.09, 24.6], [-5.37, 5.15, 28.28], [-3.51, 3.99, 29.97], [-5.41, 5.12, 31.63], [-15.96, 1.02, 6.83], [-0.01, 2.05, 8.62], [-15.96, 1.02, 10.41], [0.0, 2.05, 13.89], [-15.96, 1.02, 15.69], [0.0, 2.05, 17.48], [-15.96, 1.02, 21.01], [0.0, 2.05, 22.8], [-15.96, 1.02, 24.6], [0.0, 2.04, 28.18], [-15.93, 0.94, 29.91], [-17.65, 2.02, 31.71], [-0.0, 4.09, 6.83], [-1.78, 5.12, 8.62], [-0.01, 4.09, 10.41], [-1.77, 5.12, 13.89], [0.0, 4.09, 15.69], [-1.77, 5.12, 17.48], [0.0, 4.09, 21.01], [-1.77, 5.12, 22.8], [0.0, 4.09, 24.6], [-1.79, 5.08, 28.16], [0.07, 4.14, 29.95], [-1.76, 5.04, 31.74], [-8.82, 3.57, 47.05], [-5.43, 0.5, 47.05], [-5.98, 3.57, 46.82], [-8.27, 0.5, 46.82], [-3.81, 3.57, 45.11], [-10.44, 0.5, 45.11], [-7.12, 5.1, 44.46], [-7.12, 2.03, 44.46], [-4.36, 0.5, 44.28], [-9.88, 3.57, 44.28], [-5.4, 3.57, 42.47], [-8.84, 0.5, 42.47], [-2.69, 5.11, 42.06], [-2.69, 2.04, 42.06], [-6.05, 0.5, 41.44], [-8.2, 3.57, 41.44], [-4.96, 3.58, 39.64], [-9.29, 0.49, 39.64], [-10.53, 3.58, 39.64], [-3.72, 0.5, 39.64], [-8.19, 3.62, 37.84], [-6.05, 0.43, 37.85], [-11.6, 5.08, 37.21], [-11.52, 2.01, 37.19], [-8.84, 0.38, 36.77], [-5.39, 3.71, 36.76], [-9.86, 3.56, 35.18], [-4.38, 0.5, 35.19], [-7.17, 5.04, 34.37], [-7.08, 2.0, 35.06], [-10.42, 0.38, 34.21], [-3.8, 3.76, 34.15], [-17.69, 3.57, 47.05], [-14.29, 0.5, 47.05], [-14.85, 3.57, 46.82], [-17.13, 0.5, 46.82], [-12.68, 3.57, 45.11], [-1.57, 0.5, 45.11], [-15.99, 5.1, 44.46], [-15.99, 2.03, 44.46], [-13.23, 0.5, 44.28], [-1.01, 3.57, 44.28], [-14.27, 3.57, 42.47], [-17.71, 0.5, 42.47], [-11.56, 5.11, 42.06], [-11.56, 2.04, 42.06], [-14.91, 0.5, 41.44], [-17.07, 3.57, 41.44], [-13.82, 3.58, 39.64], [-0.43, 0.49, 39.64], [-1.67, 3.58, 39.64], [-12.58, 0.5, 39.64], [-17.06, 3.52, 37.83], [-14.92, 0.54, 37.82], [-2.61, 5.14, 37.19], [-2.78, 2.07, 37.19], [-17.72, 0.61, 36.76], [-14.28, 3.49, 36.77], [-1.02, 3.58, 35.18], [-13.24, 0.47, 35.16], [-16.03, 5.09, 34.95], [-15.93, 1.99, 34.45], [-1.6, 0.69, 34.18], [-12.67, 3.48, 34.2]], "largest_force_eV_per_A": 0.065}, "run_times": ["structure search with the learned potential PET-MAD and D3 (184 atoms): 325 s on 16 vCPUs (AMD EPYC).", "r²SCAN+rVV10 potentials and edges of a bulk crystal in our DFT code (6 atoms): 4 s on 16 vCPUs (AMD EPYC).", "HSE06 band edges of a bulk crystal in our DFT code (6 atoms): 31 s on 16 vCPUs (Intel Xeon).", "r²SCAN+rVV10 relaxation of a slab in our DFT code, 8 runs (64 to 184 atoms): 78 to 3,972 s each on 16 vCPUs (AMD EPYC, Intel Xeon).", "r²SCAN+rVV10 single point of a slab in our DFT code, 3 runs (184 atoms): 335 to 626 s each on 60 vCPUs (AMD EPYC, Intel Xeon).", "r²SCAN+rVV10 single point of a slab in our DFT code, 4 runs (64 to 120 atoms): 67 to 334 s each on 16 vCPUs (Intel Xeon)."]}